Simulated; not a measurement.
{"formula": "Hf2RhPt", "space_group": "Pmc2_1", "property": "orbital make-up of the electronic states", "method": {"name": "r²SCAN, with Löwdin's projections of the states", "program": "our DFT code", "known_error": "In our tests on 61 crystals, our DFT code and VASP agreed within 0.05 eV on a centre and 1 point on a share nine times in ten, but another choice of orbitals often changes a share by 10 to 60% of itself, and typically moves a centre by 0.1 eV, or by 0.3 for an early metal's d and 0.7 for a metal's p."}, "notes": ["Our DFT code projects the states on free atoms' orbitals, made orthogonal by Löwdin's method, and our own script averages over energy, so counts and shares are approximate.", "A shell's centre is the mean energy of the middle 80% of its filled states, over all its element's atoms, and its marks are the means around their 10% and 90% points. Its count includes its share of the bonds, so a formally empty shell has one too.", "Energies are from the Fermi level, and states are counted down to −12 eV, or −17 for Hf 5d. A shell may have gaps between its marks, so its centre is a mean and needn't be a level. Weight in a distant band can pull a mark far out, and the centre too.", "Densities of states are of both spins, and are converged to about 5%, except beside narrow peaks and in dips. Those at the Fermi level are averaged over about 0.1 eV, so beside a steep edge they take in its tail.", "The rest of the states lies in shells that aren't named, such as most elements' outer s, or in no orbital, as between the atoms. Most metals' empty p shells aren't projected on, so their neighbours' counts and shares take in part of that weight.", "These states are calculated without spin–orbit coupling, which would split Hf 5d and Pt 5d."], "values": {"filled_shells": {"Hf 5d": {"electrons_per_atom": 2.9, "centre_eV": -2.89, "lower_mark_eV": -5.5, "upper_mark_eV": -0.4}, "Rh 4d": {"electrons_per_atom": 8.3, "centre_eV": -3.05, "lower_mark_eV": -4.8, "upper_mark_eV": -1.8}, "Pt 5d": {"electrons_per_atom": 8.8, "centre_eV": -4.31, "lower_mark_eV": -5.5, "upper_mark_eV": -2.4}}, "states_at_the_fermi_level_per_eV_per_atom": 0.75, "mean_states_per_eV_per_atom_in_ranges_from_the_fermi_level": {"−1.5 to 0 eV": 0.54, "−0.3 to 0 eV": 0.66, "0 to 0.3 eV": 0.73, "0 to 1.5 eV": 0.6}, "shares_at_the_fermi_level_percent": {"Hf 5d": 65, "Rh 4d": 9, "Pt 5d": 5, "the rest": 21}, "states_at_the_fermi_level_per_eV_per_atom_of_its_element": {"Hf 5d": 0.98, "Rh 4d": 0.26, "Pt 5d": 0.15}}, "structure": {"cell": {"a": 4.389, "b": 5.358, "c": 6.187}, "sites": [["Hf", "2a", 0, 0.1109, 0], ["Hf", "2b", 0.5, 0.3935, 0.3504], ["Rh", "2a", 0, 0.4245, 0.6286], ["Pt", "2b", 0.5, 0.0931, 0.7183]], "relaxed_in": "r²SCAN", "starting_structure": "a guess, made by putting other elements into another crystal's structure, and relaxing or resizing it with learned potentials"}, "ground_state": {"method": "r²SCAN", "program": "our DFT code", "energy_above_hull_meV_per_atom": 30, "magnetic_order": "none"}, "notes_on_the_results": {"notes": ["Within 1.5 eV of the Fermi level the density of states, per eV and atom and averaged over about 0.1 eV, is highest (0.82) at +0.95 eV. Within 1.5 eV of the Fermi level it is lowest (0.40) at −0.40 eV."]}, "run_times": {"this_property": ["Our DFT code, r²SCAN single point with density of states (8 atoms, 336 k-points, 1,980-point k-mesh for the density of states): 66 s on 16 vCPUs (AMD EPYC)."]}}